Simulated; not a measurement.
{"property": "local vibrational modes of a defect", "host": "α-quartz SiO₂", "formula": "SiO2", "defect": "C on a site of Si paired with an interstitial Cu", "symbol": "C_Si–Cu_i", "charge": "+1", "space_group_of_the_host": "P3_221", "series": ["Local modes of C on a site of Si paired with another defect, in α-quartz SiO₂", "Local modes of C_Si–Cu_i in α-quartz SiO₂, by charge", "Local modes of C_Si–Cu_i(+1) across hosts"], "method": "Every value is calculated by DFT, and not measured, in the plane-wave PAW program VASP 6.6.1, and is in the meta-GGA r²SCAN unless it's under another method's name. The cell has 72 sites, on the lattice of r²SCAN in our DFT code, with one mean-value k-point, a cutoff of 500 eV and the PAW files C_GW_new, Cu_GW, O_GW_new and Si. Its charge has a uniform background, and its forces no correction for that. Each run began with a rough one in PBEsol, from neutral atoms, whose mismatch in charge can set off a BRMIX warning there. The form and spin that it starts from were the lowest at this charge in HSE06, in a search of many sites, shapes and spins in our DFT code, on an earlier build, in which this charge is stable for some Fermi levels. That leaves out states whose carrier spreads into the host's bands. Such a search misses a lower form in about 4% of cases. r²SCAN relaxed that start, and moved the light atom (C#1) by ±0.02 Å along three axes. The other force constants began as the perfect supercell's in r²SCAN, with guessed springs for new bonds. Those that a local mode needs were then calculated, by further moves along it, until at least 95% of it lay along calculated moves. That analysis is by our own code. To compare methods, the screened hybrid HSE06 and the GGAs PBEsol and RPBE were each set to relax the defect in that cell, and to move it there along the highest of those modes, up to three (only the highest of a degenerate set), allowing for a small change in their shape. All keep that one lattice. Each method's own would change its values. There is no dispersion term, spin–orbit coupling, temperature or zero-point expansion of the lattice.", "lab_check": "For modes of heavier atoms, r²SCAN passed a check against 45 measured lines in semiconductors, with none in an oxide. It found no mode for one. Its harmonic values of the rest were 2.0% off on average and 9% at worst, and its changes between defects in one host were 8% off, with the right sign in 269 of the 270 that were over 3%. HSE06 was about 2% off, and PBEsol and RPBE 3 to 4% too low. Over both H and heavier atoms, 45 isotope shifts were 4.6% off. Most of the measured lines were read in abstracts, reviews and tables, and no mode in a gap of the host's bands was among them.", "known_error": "In 95 defects in oxides, nitrides and other crystals with wide gaps, a cell of about twice this size changed local modes by 0.5% on average and 2.6% at most, but for one that relaxed otherwise. A 2×2×2 k-mesh changed those of about 120 defects by 0.2% on average and 3% at most. Harder PAW files at 950 eV changed 115 defects' modes by 0.5% on average and 7% at most. Moving every atom changed three defects' by at most 0.2%. A mode near a band's edge can count as local in one cell and not in another, and one can be missed if it's weakly localised, above all in a gap, or if it lies mostly on a displaced neighbour. Under 1,000 cm⁻¹ HSE06's values, which come from its forces, are now and then rough. ", "definitions": "A local mode here lies outside the perfect crystal's phonon bands (over 1% above their top, or in a gap and 2.5% clear of them), and has at least 30% of its kinetic energy on the light atoms and their neighbours. The defect's other atoms may have modes of their own, which are given apart, and only where they were calculated and lie over 2% above the bands. The point group is that of the atoms within about 3 Å of the defect, to 0.05 Å. Modes that it makes degenerate are given as one, at their mean, since the cell's shape and its k-points can split them, and can lower the point group too. Wavenumbers are harmonic unless they're called anharmonic, and are for each element's commonest isotope. Whether a mode shows in infrared absorption or Raman scattering isn't calculated. A light atom's force constants and own wavenumbers are with every other atom held, along its three principal axes, and aren't lines of a spectrum. Its quartiles are those of the wavenumbers among which its kinetic energy along that axis is shared once all atoms move. Inside the host's bands these are rough, since they rest mostly on the perfect crystal's force constants, and are no sharp lines. A small v is a vacancy.", "notes": ["In the search r²SCAN preferred a somewhat different structure, so in r²SCAN this one may be metastable."], "structure_in_r²SCAN": {"shape": "One C lies on a 4-fold site of Si, with 4 O at 1.36 to 1.44 Å. One Cu lies between the sites, with 4 O at 2.05 to 2.12 Å and 1 C at 2.66 Å. Those two atoms are 2.66 Å apart.", "point_group": "C2", "atoms_Å": {"C#1": "0.000 0.000 0.000", "O#2": "0.758 0.473 -1.020", "O#3": "0.761 -0.471 1.019", "O#4": "-0.914 -0.991 -0.481", "O#5": "-0.913 0.995 0.487", "Cu#6": "-2.660 0.018 0.021", "O#7": "0.130 -2.350 2.842", "O#8": "0.133 2.355 -2.841"}, "largest_force_left_eV/Å": 0.005}, "electrons_in_r²SCAN": {"net_spin_μB": 0, "least_gap_within_one_spin_at_the_k_point_eV": 3.78, "energies_of_other_net_spins_above_it_unrelaxed_eV": {"2 μB": 4.23}}, "top_of_the_host's_phonon_bands_in_r²SCAN": "1226 cm⁻¹, from the force constants of a perfect cell of 144 sites. Those lack the long-range field of the longest longitudinal optical waves, which may lie higher, or in a gap. Without that field a gap among the optical bands can also close, and a mode in it then isn't listed.", "local_modes": [{"r²SCAN_wavenumber_cm⁻¹": 1240, "degeneracy": 1, "lies": "1% above the host's phonon bands, but so near them that the longest longitudinal optical waves, which the cell lacks, may reach it", "shares_of_its_kinetic_energy": {"C#1": 0.29, "O#2": 0.07, "O#3": 0.07, "O#8": 0.07, "O#7": 0.07}, "moves_for_a_longest_of_1": {"C#1": "-0.01 -0.52 0.86", "O#2": "0.19 0.24 -0.30", "O#3": "-0.18 0.23 -0.29", "O#4": "-0.01 0.03 -0.06", "O#5": "0.01 0.03 -0.05", "O#7": "-0.32 -0.05 0.26", "O#8": "0.32 -0.05 0.26"}, "changes_of_bonds_with_those_moves": {"C#1–O#2": 1.25, "C#1–O#3": -1.22}, "direction_of_C#1's_move": "31° from the c axis", "isotopes_in_r²SCAN": [{"change": "¹³C in place of ¹²C at C#1", "no_value": "It then mixes with other modes, or no longer counts as local."}], "by_method_cm⁻¹": {"r²SCAN": 1240, "HSE06": 1271, "PBEsol": 1216, "RPBE": 1197}, "methods'_range_as_%_of_their_mean": 6.0}, {"r²SCAN_wavenumber_cm⁻¹": 977, "degeneracy": 1, "lies": "in the gap between the host's phonon bands, from 861 to 1062 cm⁻¹", "shares_of_its_kinetic_energy": {"C#1": 0.49, "O#4": 0.14, "O#5": 0.12}, "moves_for_a_longest_of_1": {"C#1": "1.00 0.05 0.04", "O#2": "-0.14 -0.02 0.06", "O#3": "-0.14 0.00 -0.06", "O#4": "-0.23 -0.33 -0.22", "O#5": "-0.22 0.30 0.20", "O#7": "0.11 -0.04 -0.05", "O#8": "0.11 0.04 0.05"}, "changes_of_bonds_with_those_moves": {"C#1–O#2": -0.68, "C#1–O#3": -0.7, "C#1–O#4": 1.14, "C#1–O#5": 1.0}, "direction_of_C#1's_move": "88° from the c axis", "isotopes_in_r²SCAN": [{"change": "¹³C in place of ¹²C at C#1", "wavenumber_cm⁻¹": 962, "shift_cm⁻¹": -15.4}], "by_method_cm⁻¹": {"r²SCAN": 977, "HSE06": 1029, "PBEsol": 963, "RPBE": 927}, "methods'_range_as_%_of_their_mean": 10.4}, {"r²SCAN_wavenumber_cm⁻¹": 941, "degeneracy": 1, "lies": "in the gap between the host's phonon bands, from 861 to 1062 cm⁻¹", "shares_of_its_kinetic_energy": {"O#4": 0.18, "O#5": 0.18, "C#1": 0.14, "O#3": 0.14, "O#2": 0.13}, "moves_for_a_longest_of_1": {"C#1": "1.00 0.01 0.01", "O#2": "-0.01 0.68 -0.49", "O#3": "-0.01 -0.70 0.49", "O#4": "-0.12 0.72 0.65", "O#5": "-0.14 -0.72 -0.65"}, "isotopes_in_r²SCAN": [{"change": "¹³C in place of ¹²C at C#1", "wavenumber_cm⁻¹": 931, "shift_cm⁻¹": -9.2}], "by_method_cm⁻¹": {"r²SCAN": 941, "HSE06": 954, "PBEsol": 916, "RPBE": 896}, "methods'_range_as_%_of_their_mean": 6.3}, {"r²SCAN_wavenumber_cm⁻¹": 921, "degeneracy": 1, "lies": "in the gap between the host's phonon bands, from 861 to 1062 cm⁻¹", "shares_of_its_kinetic_energy": {"C#1": 0.52, "O#2": 0.12, "O#3": 0.12, "O#5": 0.03, "O#4": 0.03}, "moves_for_a_longest_of_1": {"C#1": "0.06 -0.73 -0.69", "O#2": "0.10 0.41 0.01", "O#3": "-0.12 0.40 0.01", "O#4": "-0.11 0.08 0.14", "O#5": "0.09 0.10 0.15"}, "changes_of_bonds_with_those_moves": {"C#1–O#4": -0.73, "C#1–O#5": 0.84}, "direction_of_C#1's_move": "47° from the c axis", "isotopes_in_r²SCAN": [{"change": "¹³C in place of ¹²C at C#1", "wavenumber_cm⁻¹": 904, "shift_cm⁻¹": -17.3}]}], "light_atoms_in_r²SCAN": [{"atom": "C#1", "neighbours_Å": {"O#2": 1.356, "O#3": 1.357, "O#4": 1.431, "O#5": 1.435}, "principal_axes": [{"axis": "-0.01 -0.50 0.87", "force_constant_eV/Å²": 47.1, "own_wavenumber_cm⁻¹": 1033, "quartiles_cm⁻¹": [870, 1090, 1240]}, {"axis": "1.00 0.03 0.02", "force_constant_eV/Å²": 38.2, "own_wavenumber_cm⁻¹": 931, "quartiles_cm⁻¹": [940, 980, 980]}, {"axis": "-0.04 0.87 0.50", "force_constant_eV/Å²": 30.8, "own_wavenumber_cm⁻¹": 836, "quartiles_cm⁻¹": [820, 920, 920]}]}], "bonds_by_method_Å": {"mean from C#1 to O#2 and O#3": {"r²SCAN": 1.356, "HSE06": 1.353, "PBEsol": 1.359, "RPBE": 1.368}}, "host_crystal": {"primitive_cell_Å": ["4.9192 0.0000 0.0000", "-2.4596 4.2602 0.0000", "0.0000 0.0000 5.4160"], "supercell_matrices": {"72 sites": [[-1, -2, -1], [1, 2, -1], [2, 0, -1]]}}, "run_times": ["r²SCAN relaxation, force constants and local modes, in VASP, in the small cell (73 atoms): 2,895 s on 16 vCPUs (AMD EPYC).", "HSE06 relaxation and displacements, in VASP, in the small cell (73 atoms): 3,450 s on 16 vCPUs (AMD EPYC).", "PBEsol relaxation and displacements, in VASP, in the small cell (73 atoms): 459 s on 16 vCPUs (AMD EPYC).", "RPBE relaxation and displacements, in VASP, in the small cell (73 atoms): 472 s on 16 vCPUs (AMD EPYC).", "r²SCAN single point at another spin, in VASP, in the small cell (73 atoms): 162 s on 16 vCPUs (AMD EPYC)."]}